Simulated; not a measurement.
{"title": "Diffusion of Ge through TiC, as an interstitial", "series": ["Ge in conducting carbides, between the sites", "Guests in TiC, between the sites"], "method": "Plane-wave PAW DFT in our DFT code, in a neutral periodic cell of the ideal crystal, of fixed size, at 0 K, with no zero-point energy or spin–orbit coupling. The learned potentials PET-MAD-S 1.6 and PET-OMat-S 1.0 proposed starting structures, and give none of the values. r²SCAN relaxed them with quicker settings: a 2×2×2 k-mesh, a smearing of 0.2 eV, coarser grids, larger cores for a host's late metals, and plane waves that fade out around 390 eV. r²SCAN's energies are single points at those structures, on a 6×6×6 mesh (interpolated from a coarser one) with that cutoff at 390 eV and a search for lower electronic and magnetic states, and are extrapolated from a smearing of 0.1 eV to none. PBEsol, RPBE and optB86b-vdW gave single points on the coarse mesh, with spin only where r²SCAN has moments and with those structures stretched to each one's own lattice, and take r²SCAN's correction for the mesh.", "search": "As the barrier was high, each potential led a search of its own. In the one that is kept, the potential found 17 forms and tried 83 paths between them. Over both, r²SCAN made 45 relaxations, screened the saddles that could matter by single points, and made 9 climbing-image elastic bands, from bent starts. No saddle's vibrations were calculated. The search lets the guest push out a host atom that stays near, but adds no other defect to the ideal crystal. This is diffusion through the perfect lattice, while in a real film grain boundaries are often much faster.", "definitions": "The migration barrier is the highest saddle of the lowest path found on which the guest can travel without end, over the defect's lowest form. The highest saddle over the guest's own element is the solution energy plus the barrier. The guest comes from diamond-cubic Ge. The host's formation energy takes its carbon from diamond. A relaxation volume is by how much the defect would swell a free crystal, and directions are on the conventional cell's three axes.", "known_errors": "Interstitials' barriers in compounds haven't been checked against measurements. In tests, a final mesh 1.6 times as dense moved 9 barriers by 0.01 eV on average (0.4% of their size, and 0.03 eV at most), and 21 vacancies' formation energies by 0.03 eV on average (1.4% of their size, and 0.13 eV at most). Cells of twice the size moved 14 barriers by 0.09 eV on average (3.0% of their size, and 0.39 eV at most), and 12 vacancies' formation energies by 0.07 eV on average (2.3% of their size, and 0.29 eV at most). VASP in our DFT code's place moved 7 barriers by 0.01 eV on average (0.3% of their size, and 0.02 eV at most), and 4 vacancies' formation energies by 0.01 eV on average (0.3% of their size, and 0.02 eV at most). The search can miss a lower path or form. Of 53 routes that a test searched again, twice as hard and with other potentials, 4 ended with a saddle or a resting form over 0.1 eV lower, and 2 with one that much higher, by up to 23% of the barrier. ", "host": {"name": "TiC", "structure": "rock salt", "space_group": "Fm-3m (225)", "r²SCAN lattice constants, Å": [4.328, 4.328, 4.328], "r²SCAN bulk modulus, GPa": 263, "supercell": "128 sites, at least 12.24 Å from their images", "formation energy, eV per atom": {"r²SCAN": -1.04, "PBEsol": -0.93, "RPBE": -0.88, "optB86b-vdW": -0.97}, "r²SCAN mean Bader charges, e": {"Ti": 1.79, "C": -1.79}, "r²SCAN chemical potentials, in eV from the pure elements'": {"Ti-rich (where C vacancies cost nothing)": {"Ti": -1.29, "C": -0.8}, "C-rich": {"Ti": -2.09, "C": 0.0}}}, "values": {"migration barrier, eV": {"r²SCAN": 3.65, "PBEsol": 4.08, "RPBE": 3.72, "optB86b-vdW": 3.83}, "solution energy, eV": {"r²SCAN": 6.32, "PBEsol": 5.8, "RPBE": 5.9, "optB86b-vdW": 6.05}, "highest saddle over the guest's own element, eV": {"r²SCAN": 9.97, "PBEsol": 9.88, "RPBE": 9.63, "optB86b-vdW": 9.88}, "directions": "That barrier is for travel in all three dimensions.", "with the guest never resting on a host atom's site": {"lowest such form over the lowest of all, eV": {"r²SCAN": 1.43, "PBEsol": 1.97, "RPBE": 1.68, "optB86b-vdW": 1.79}, "migration barrier from that form, eV": {"r²SCAN": 2.23, "PBEsol": 2.11, "RPBE": 2.04, "optB86b-vdW": 2.04}}, "agreement": "r²SCAN, PBEsol, RPBE and optB86b-vdW put the migration barrier from 3.65 to 4.08 eV, a spread of 12% of r²SCAN's value."}, "rates": {"about": "Each is log₁₀ of a rate in s⁻¹, as ν exp(−E/kT) with that functional's energy. ν is 5.6 THz, the frequency in a sine-shaped well of the limiting hop's r²SCAN height, length and mass. That leaves out the entropy and the number of equivalent hops, which can add two or more decades, and an error of 0.1 eV is 0.75 decades at 400 °C.", "one interstitial's passages over the highest saddle": {"100 °C": {"r²SCAN": -36.6, "PBEsol": -42.3, "RPBE": -37.5, "optB86b-vdW": -39.0}, "400 °C": {"r²SCAN": -14.6, "PBEsol": -17.8, "RPBE": -15.1, "optB86b-vdW": -15.9}, "800 °C": {"r²SCAN": -4.4, "PBEsol": -6.4, "RPBE": -4.7, "optB86b-vdW": -5.2}}}, "the lowest form, in r²SCAN": {"form": "The guest is on a site of C, 0.06 Å from its centre. An atom of C (2.0 Å from the guest) lies off the sites, 1.49 Å from an atom of C.", "guest's nearest atoms' distances, Å": {"C": [1.99], "Ti": [2.35, 2.35, 2.39, 2.4, 2.4, 2.45]}, "guest's Bader charge, e": -0.51, "guest's Bader volume, Å³": 15.0, "guest's moment, μB": 0.0, "relaxation volume, Å³": 19.6, "atoms around the guest (x y z from it, Å)": "C 0.98 -1.43 -0.99; Ti 0.01 0.05 2.35; Ti -2.35 0.05 -0.01; Ti 0.03 2.39 -0.03; Ti 2.39 0.14 -0.05; Ti 0.06 0.13 -2.39; Ti -0.22 -2.43 0.22; C 2.04 -2.07 -0.14; C 0.15 -2.08 -2.04; C -2.17 0.05 2.16; C 2.19 0.05 2.14; C -2.14 0.05 -2.19; C -0.01 -2.14 2.22; C -2.22 -2.14 0.01; C -2.15 2.22 -0.02; C 0.02 2.22 2.15; C 0.03 2.24 -2.21; C 2.21 2.24 -0.03; C 2.29 0.13 -2.29"}, "the highest saddle, in r²SCAN": {"on a hop in which": "the guest moves 2.16 Å", "guest's nearest atoms' distances, Å": {"C": [1.8, 1.8], "Ti": [2.14, 2.16]}, "guest's Bader charge, e": 0.67, "guest's Bader volume, Å³": 10.0, "guest's moment, μB": 0.0, "relaxation volume, Å³": 22.5, "atoms around the guest (x y z from it, Å)": "C -1.22 0.00 1.31; C 1.31 0.00 -1.22; Ti -1.51 -0.01 -1.51; Ti 1.52 0.01 1.52; C -1.09 2.10 -1.09; C -1.09 -2.11 -1.09; C 1.15 -2.12 1.15; C 1.15 2.12 1.15; Ti -1.09 -2.18 1.15; Ti 1.15 -2.18 -1.09; Ti -1.08 2.18 1.15; Ti 1.15 2.18 -1.08; Ti -3.30 0.00 1.13; Ti 1.13 0.00 -3.30"}, "path": {"about": "Energies here are r²SCAN's with the quicker settings, over form A, which is the lowest with the final ones. These hops can be repeated without end, and each round advances the guest by 2.16 Å along [0 0 1] on average.", "forms": {"A": {"energy, eV": 0.0, "form": "The guest is on a site of C, 0.06 Å from its centre. An atom of C (2.0 Å from the guest) lies off the sites, 1.49 Å from an atom of C."}, "B": {"energy, eV": 1.42, "form": "The guest lies off the sites, 1.86 Å from the nearest."}}, "hops": [{"from": "B", "to": "B", "in which": "the guest moves 2.16 Å", "top, eV": 3.65}]}, "run_times": ["r²SCAN relaxation of the perfect supercell, in our DFT code (128 atoms): 61 s on 16 vCPUs (AMD EPYC).", "r²SCAN single points at the full cutoff, on the fine mesh with a search for lower electronic states, and on the coarse mesh, in our DFT code, 4 runs (128 to 129 atoms): 355 to 1,106 s each on 32 vCPUs (AMD EPYC, Intel Xeon).", "single points in PBEsol, RPBE, optB86b-vdW, in our DFT code, 2 runs (128 to 129 atoms): 114 to 450 s each on 8 vCPUs (AMD EPYC, AMD EPYC 9755).", "relaxations of a reference crystal or molecule in each functional, in our DFT code, 8 runs (2 to 8 atoms): 4 to 17 s each on 8 vCPUs (AMD EPYC).", "a search for forms and paths with the learned potential PET-OMat-S 1.0, which only proposes structures, 2 runs (129 atoms): 1,301 to 1,373 s each on 8 vCPUs (AMD EPYC).", "a stretch of the search for the lowest path, which is many r²SCAN relaxations and elastic bands, in our DFT code, 3 runs (129 atoms): 744 to 3,139 s each on 16 vCPUs (AMD EPYC, Intel Xeon).", "a search for forms and paths with the learned potential PET-MAD-S 1.6, which only proposes structures (129 atoms): 5,743 s on 8 vCPUs (AMD EPYC)."]}